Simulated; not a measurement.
{"series": "Single impacts of an atom at 25 eV on bare α-quartz SiO₂(0001), closed by siloxane bridges, along the normal, aimed at a point 0.1 Å from the highest Si atom", "what_changes": "the projectile", "about": "These values are gathered from the members' own records, and the series may have further members that aren't given here. A pair of members is compared in the methods that have both. The methods disagree on it if two put it in opposite orders, each by more than any stated margin, and it's otherwise too close to tell if one is within that margin. Signs are counted likewise. A percentage is null where the mean size is within the margin. Agreement between methods doesn't show that they're right.", "quantities": [{"quantity": "the share of its energy that the projectile takes away, in %", "methods_and_checks": ["Each value is from one trajectory of a neutral atom into a slab at rest, by Born–Oppenheimer dynamics in VASP in the functional that is named. It hasn't been checked against measurements. The periodic cells are small, which can change what leaves and the damage. Such cells were tested against much larger ones with Ar, on a learned potential. Where either cell lost an atom off its top, both lost as many in about 70%. The counts of broken bonds differed by 28% of their mean. Bonds are judged by distance."], "members": [{"member": "H", "note": "In r²SCAN: The H is reflected, and keeps 22.24 eV (88.9% of its energy). Nothing else leaves within 80 fs. No bond is left broken or new. Its own record lists a doubt.", "r²SCAN": 88.9}, {"member": "Ne", "note": "In r²SCAN: The Ne is reflected, and keeps 5.88 eV (23.5% of its energy). Nothing else leaves within 291 fs. No bond is left broken or new.", "r²SCAN": 23.5}, {"member": "Ar", "note": "In r²SCAN: The Ar is reflected, and keeps 2.93 eV (11.7% of its energy). Nothing else leaves within 537 fs. No bond is left broken or new.", "r²SCAN": 11.7}, {"member": "Kr", "note": "In r²SCAN: The Kr is reflected, and keeps 1.03 eV (4.1% of its energy). Nothing else leaves within 547 fs. No bond is left broken or new.", "r²SCAN": 4.1}]}, {"quantity": "the projectile's greatest depth beneath the host's highest atom, in Å", "methods_and_checks": ["Each value is from one trajectory of a neutral atom into a slab at rest, by Born–Oppenheimer dynamics in VASP in the functional that is named. It hasn't been checked against measurements."], "members": [{"member": "H", "note": "Its own record lists a doubt.", "r²SCAN": -0.06}, {"member": "Ne", "r²SCAN": -0.4}, {"member": "Ar", "r²SCAN": -0.71}, {"member": "Kr", "r²SCAN": -0.69}]}, {"quantity": "the greatest kinetic energy of any of the slab's atoms, in eV", "methods_and_checks": ["Each value is from one trajectory of a neutral atom into a slab at rest, by Born–Oppenheimer dynamics in VASP in the functional that is named. It hasn't been checked against measurements."], "members": [{"member": "H", "note": "Its own record lists a doubt.", "r²SCAN": 2.45}, {"member": "Ne", "r²SCAN": 6.45}, {"member": "Ar", "r²SCAN": 4.64}, {"member": "Kr", "r²SCAN": 3.66}]}, {"quantity": "the potential energy at the step with the greatest force on the projectile, in eV", "methods_and_checks": ["Single points in VASP on structures from one r²SCAN trajectory for each member, counted from the slab at rest and the projectile far away. All the methods share those structures, and what an impact leaves is partly chance, so their agreement doesn't make a jump between members a trend. No such energy has been checked against a measurement."], "members": [{"member": "H", "note": "Its own record lists a doubt.", "r²SCAN": 23.68, "r²SCAN+rVV10": 23.66, "PBEsol": 23.45, "RPBE": 23.86}, {"member": "Ne", "r²SCAN": 18.28, "r²SCAN+rVV10": 18.19, "PBEsol": 18.12, "RPBE": 19.41}, {"member": "Ar", "r²SCAN": 15.79, "r²SCAN+rVV10": 15.64, "PBEsol": 15.17, "RPBE": 16.57}, {"member": "Kr", "r²SCAN": 13.18, "r²SCAN+rVV10": 12.99, "PBEsol": 12.6, "RPBE": 13.99}], "agreement": {"margin": 0.2, "all methods": {"on_each_member's_sign": {"agree": 4, "disagree": 0}, "on_each_pair's_order": {"agree": 6, "disagree": 0}}, "r²SCAN+rVV10 against r²SCAN": {"on_each_member's_sign": {"agree": 4, "disagree": 0}, "on_each_pair's_order": {"agree": 6, "disagree": 0}, "mean_difference": -0.112, "mean_absolute_difference_as_percent_of_the_mean_size": 0.6, "mean_absolute_difference_in_changes_between_members_as_percent_of_their_mean_size": 1.7}, "PBEsol against r²SCAN": {"on_each_member's_sign": {"agree": 4, "disagree": 0}, "on_each_pair's_order": {"agree": 6, "disagree": 0}, "mean_difference": -0.397, "mean_absolute_difference_as_percent_of_the_mean_size": 2.2, "mean_absolute_difference_in_changes_between_members_as_percent_of_their_mean_size": 5.1}, "RPBE against r²SCAN": {"on_each_member's_sign": {"agree": 4, "disagree": 0}, "on_each_pair's_order": {"agree": 6, "disagree": 0}, "mean_difference": 0.725, "mean_absolute_difference_as_percent_of_the_mean_size": 4.1, "mean_absolute_difference_in_changes_between_members_as_percent_of_their_mean_size": 8.5}}}]}